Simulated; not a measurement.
{"material": "P2₁/m HfSe₃(001) on Fm-3m GeTe(110)", "family": "junctions of semiconductors and insulators", "design": {"substrate": "GeTe Fm-3m", "film": "HfSe3", "fit": 1}, "method": "One abrupt interface between two stoichiometric slabs in vacuum, at 0 K, with the film strained to the substrate. Indices are on the axes of each space group's standard setting. Each crystal was relaxed beforehand in r²SCAN+rVV10 in VASP. The learned potential PET-MAD ranked its faces and endings, and with D3 chose the arrangement, and but for magnetic metals and some other magnets set the film's thinning and inner displacements and each slab's far face, which DFT holds as they are. r²SCAN+rVV10 in our DFT code (PAW, 480 eV, dipole correction) relaxed up to 6 Å on each side of the interface, and the same atoms of each slab alone, for up to three pairs of endings. The values are those of the pair with the highest work of separation less the cost of its two cuts, which is the potential's less what the bare slabs gain in DFT. Band edges are those of the unstrained bulk crystals in HSE06, plus any spin–orbit shift from r²SCAN in VASP, lined up by the atoms' potentials in each slab's middle, and followed to the interface along any field there.", "check_against_measurements": {"summary": "The valence offsets were compared with published measurements on 103 pairs, whatever face was measured, and the conduction offsets on 40, many of them derived from measured gaps. They were 0.91 and 0.93 eV off (root mean square). Half of the valence offsets were within 0.38 eV, but 19 missed by over 1 eV, and the worst by 3.9 eV. Sorted afterwards, those with a face that is said to be made neutral by a partly filled plane, or with a warning of a field, did no better than predicting no change, and those with a gap of over 6 eV were about 1.2 eV off. The work and the dipole are unchecked. About a fifth of the library was added after this comparison: most of its magnets, ordered alloys and semimetals, every crystal of over 24 atoms, and those with Pr, Nd or a noble gas.", "properties": {"valence offset": {"bar": "missed, with a mean error in a change of 0.92 eV, against a bar of 0.35 and 1.76 for predicting no change", "least_change_taken_as_resolved": "0.95 eV"}, "conduction offset": {"bar": "missed, with a mean error in a change of 0.70 eV, against a bar of 0.35 and 1.42 for predicting no change", "least_change_taken_as_resolved": "0.95 eV"}}}, "known_limit": "Our DFT code often warns that a k-mesh, which is shifted off Γ, lacks the crystal's symmetry. For 107 bulk crystals with that warning, the HSE06 gaps were within 0.1 eV of VASP's. Its effect on the slabs is untested.", "warnings": ["Spin–orbit coupling may close or invert GeTe's gap, which these edges don't allow for, so they may be out by a few tenths of an eV.", "Nothing tests how far the two crystals would react in time, or whether this interface could be grown. Other faces, endings or oxygen contents can give very different values."], "caution": "Some of these results are doubtful; see the notes after them.", "substrate": {"formula": "GeTe", "space_group": "Fm-3m", "lattice_lengths_A": [5.945, 5.945, 5.945], "face": "(110)", "cells_in_the_ending": 1, "outer_planes_before_relaxing": "GeTe, GeTe at 2.1 Å", "on_the_relaxed_bare_face": "each element's outermost atom lies at a depth of 0.0 Å for Te and 0.3 Å for Ge", "hse06_gap_eV": 0.28, "r2scan_rvv10_gap_without_spin_orbit_coupling_eV": 0.12, "spin_orbit_coupling_included": true, "bare_ionisation_energy_eV": 4.54, "bare_electron_affinity_eV": 4.26}, "film": {"formula": "HfSe3", "space_group": "P2_1/m", "lattice_lengths_A": [5.377, 3.723, 9.495], "face": "(001)", "cells_in_the_ending": 1, "outer_planes_before_relaxing": "Se₂, Hf at 1.6 Å, Se at 2.6 Å", "on_the_relaxed_bare_face": "each element's outermost atom lies at a depth of 0.0 Å for Se and 1.7 Å for Hf", "note": "The lattice lengths are the unstrained crystal's, and the bare levels the strained film's.", "hse06_gap_eV": 0.83, "r2scan_rvv10_gap_without_spin_orbit_coupling_eV": 0.45, "spin_orbit_coupling_included": true, "bare_ionisation_energy_eV": 5.56, "bare_electron_affinity_eV": 4.73}, "fit": "4 cells of HfSe₃(001) on 3 of GeTe(110), with [010] along [1-1-2], in 75.0 Å² and 162 atoms; the film is strained by −2.2% and −4.2% in the plane and +2.4% along its normal", "values": {"valence_offset_eV": -1.01, "conduction_offset_eV": -0.46, "work_of_separation_J_per_m2": 0.3, "shortest_distance_across_A": 3.62, "interface_dipole_eV": 0.01, "alignment": "a broken gap (type III), with the lower conduction edge in HfSe₃ and the higher valence edge in GeTe"}, "standard_errors": {"valence_offset_eV": 0.2, "conduction_offset_eV": 0.2, "interface_dipole_eV": 0.2}, "definitions": {"valence_offset_eV": "The film's valence edge less the substrate's.", "conduction_offset_eV": "The film's conduction edge less the substrate's.", "work_of_separation_J_per_m2": "The energy to part the interface into two relaxed slabs, with the film still strained.", "shortest_distance_across_A": "The shortest distance between an atom of the substrate and one of the film.", "interface_dipole_eV": "How far joining raises the film's levels against the substrate's, from where a common vacuum level puts them.", "standard_errors": "Rough allowances for tied endings, a field in a slab, charge in r²SCAN's bands or a semimetal's gap on the k-mesh. They aren't statistical, and leave out the method's own error."}, "search": ["the learned potential PET-MAD, with D3's dispersion, relaxed 32 placings, and has a work of separation of 0.35 J/m² for this one", "GeTe ends, before relaxing and in one cell of its face, in GeTe, GeTe at 2.1 Å", "HfSe₃ ends, before relaxing and in one cell of its face, in Se₂, Hf at 1.6 Å, Se at 2.6 Å"], "other_endings": [], "bonding": "shortest distance across 3.62 Å (Se–Te, the film's atom first); contacts within 1.17 times their covalent radii and 0.7 Å of both atoms' shortest: none", "structure": {"cell_A": [[4.204, 5.945, 0.0], [-8.407, 5.945, 0.0], [0.0, 0.0, 64.0]], "symbols": "Ge Te Ge Te Ge Te Ge Te Ge Te Ge Te Ge Te Ge Te Ge Te Ge Te Ge Te Ge Te Ge Te Ge Te Ge Te Ge Te Ge Te Ge Te Ge Te Ge Te Ge Te Ge Te Ge Te Ge Te Ge Te Ge Te Ge Te Ge Te Ge Te Ge Te Ge Te Ge Te Ge Te Se Se Hf Se Se Hf Se Se Se Se Hf Se Se Hf Se Se Se Se Hf Se Se Hf Se Se Se Se Hf Se Se Hf Se Se Se Se Hf Se Se Hf Se Se Se Se Hf Se Se Hf Se Se Se Se Hf Se Se Hf Se Se Se Se Hf Se Se Hf Se Se Se Se Hf Se Se Hf Se Se Se Se Hf Se Se Hf Se Se Se Se Hf Se Se Hf Se Se Se Se Hf Se Se Hf Se Se", "substrate_atoms": 66, "positions_from_the_learned_potential_A": [[-4.2, 6.12, 7.42], [-4.2, 8.83, 7.13], [-2.1, 8.98, 9.01], [-2.1, 5.88, 9.26], [-4.2, 6.14, 11.54], [-4.2, 8.86, 11.46], [-2.1, 8.92, 13.49], [-2.1, 5.94, 13.49], [-4.2, 5.94, 15.59], [-4.2, 8.92, 15.59], [-2.1, 8.92, 17.7], [-2.1, 5.94, 17.7], [-4.2, 5.94, 19.8], [-4.2, 8.92, 19.8], [-2.1, 8.92, 21.9], [-2.1, 5.94, 21.9], [-4.17, 6.13, 23.92], [-4.2, 8.86, 23.89], [-2.1, 9.0, 26.28], [-2.11, 5.91, 26.16], [-4.22, 6.19, 28.08], [-4.25, 8.89, 28.06], [0.0, 0.17, 7.42], [0.0, 2.89, 7.13], [2.11, 3.04, 9.01], [-6.3, 5.88, 9.26], [0.0, 0.19, 11.54], [-0.0, 2.92, 11.46], [-6.31, 8.92, 13.49], [-6.31, 5.94, 13.49], [0.0, 0.0, 15.59], [0.0, 2.97, 15.59], [2.1, 2.97, 17.7], [-6.31, 5.94, 17.7], [0.0, 0.0, 19.8], [0.0, 2.97, 19.8], [2.1, 2.97, 21.9], [-6.31, 5.94, 21.9], [-0.0, 0.19, 23.9], [-0.01, 2.92, 23.88], [2.1, 3.1, 26.23], [-6.32, 5.9, 26.21], [0.02, 0.27, 28.14], [0.04, 2.98, 28.09], [0.0, 6.12, 7.42], [0.0, 8.83, 7.13], [-2.1, 3.04, 9.01], [2.1, 5.88, 9.26], [0.0, 6.14, 11.54], [-0.0, 8.86, 11.46], [-2.1, 2.97, 13.49], [2.1, 5.94, 13.49], [0.0, 5.94, 15.59], [-0.0, 8.92, 15.59], [-2.1, 2.97, 17.7], [2.1, 5.94, 17.7], [0.0, 5.94, 19.8], [-0.0, 8.92, 19.8], [-2.1, 2.97, 21.9], [2.1, 5.94, 21.9], [-0.0, 6.14, 23.94], [0.0, 8.86, 23.9], [-2.11, 3.1, 26.3], [2.11, 5.92, 26.22], [-0.0, 6.2, 28.15], [-0.02, 8.9, 28.14], [-4.44, 7.38, 56.87], [-2.2, 5.78, 56.87], [-0.18, 6.58, 55.26], [-2.28, 8.06, 54.2], [-1.23, 5.09, 53.24], [-3.33, 6.58, 52.2], [-1.37, 7.31, 50.55], [-3.19, 8.82, 50.56], [-1.27, 5.03, 47.23], [-3.1, 6.52, 47.26], [-1.14, 7.26, 45.6], [-3.25, 8.75, 44.56], [-2.19, 5.78, 43.6], [-4.29, 7.26, 42.57], [-2.33, 7.99, 40.92], [0.05, 6.52, 40.92], [-2.23, 5.71, 37.59], [-4.06, 7.2, 37.62], [-2.11, 7.94, 35.96], [0.0, 6.46, 34.91], [-3.15, 6.45, 33.98], [-1.05, 4.97, 32.89], [-3.15, 8.7, 31.37], [-1.06, 7.19, 31.33], [-0.24, 4.4, 56.87], [-6.4, 8.75, 56.87], [-4.38, 9.55, 55.26], [1.92, 5.09, 54.2], [-5.43, 8.07, 53.24], [0.87, 3.6, 52.2], [2.83, 4.34, 50.55], [1.02, 5.84, 50.56], [-5.47, 8.0, 47.23], [1.11, 3.55, 47.26], [-5.35, 10.23, 45.6], [0.96, 5.77, 44.56], [-6.39, 8.75, 43.6], [-0.09, 4.28, 42.57], [1.87, 5.02, 40.92], [-4.15, 9.5, 40.92], [-6.43, 8.68, 37.59], [0.14, 4.23, 37.62], [2.1, 4.97, 35.96], [-4.2, 9.43, 34.91], [1.05, 3.48, 33.97], [-5.25, 7.95, 32.88], [1.04, 5.72, 31.28], [-5.25, 10.18, 31.35], [-2.34, 10.35, 56.87], [-0.1, 8.75, 56.87], [-2.28, 3.6, 55.26], [-4.38, 5.09, 54.2], [0.87, 8.07, 53.24], [-1.23, 9.55, 52.2], [-3.47, 4.34, 50.55], [-5.29, 5.84, 50.56], [0.84, 8.0, 47.23], [-0.99, 9.49, 47.26], [-3.25, 4.29, 45.6], [-5.35, 5.77, 44.56], [-0.09, 8.75, 43.6], [-2.19, 10.23, 42.57], [-4.44, 5.02, 40.92], [-2.05, 3.55, 40.92], [-0.13, 8.68, 37.59], [-1.96, 10.17, 37.62], [-4.21, 4.97, 35.96], [-2.1, 3.48, 34.91], [-1.05, 9.43, 33.97], [1.04, 7.94, 32.88], [-5.25, 5.74, 31.28], [-3.13, 4.23, 31.34], [1.86, 7.38, 56.87], [-4.3, 11.72, 56.87], [-6.48, 6.58, 55.26], [-0.18, 2.12, 54.2], [-3.33, 11.04, 53.24], [2.98, 6.58, 52.2], [0.73, 1.37, 50.55], [-1.09, 2.87, 50.56], [-3.37, 10.97, 47.23], [3.21, 6.52, 47.26], [-7.45, 7.26, 45.6], [-1.14, 2.8, 44.56], [-4.29, 11.72, 43.6], [2.01, 7.26, 42.57], [-0.23, 2.05, 40.92], [-6.25, 6.52, 40.92], [-4.33, 11.65, 37.59], [2.25, 7.2, 37.62], [-0.0, 2.0, 35.96], [-6.3, 6.46, 34.91], [3.15, 6.45, 33.97], [-3.15, 10.92, 32.88], [-1.07, 2.74, 31.37], [-7.35, 7.18, 31.3]], "relaxed_positions_A": [[-4.2, 6.12, 7.42], [-4.2, 8.83, 7.13], [-2.1, 8.98, 9.01], [-2.1, 5.88, 9.26], [-4.2, 6.14, 11.54], [-4.2, 8.86, 11.46], [-2.1, 8.92, 13.49], [-2.1, 5.94, 13.49], [-4.2, 5.94, 15.59], [-4.2, 8.92, 15.59], [-2.1, 8.92, 17.7], [-2.1, 5.94, 17.7], [-4.2, 5.94, 19.8], [-4.2, 8.92, 19.8], [-2.1, 8.92, 21.9], [-2.1, 5.94, 21.9], [-4.21, 6.19, 23.86], [-4.2, 8.91, 23.93], [-2.11, 9.05, 26.3], [-2.1, 5.95, 26.13], [-4.19, 6.22, 27.99], [-4.23, 8.91, 28.12], [0.0, 0.17, 7.42], [0.0, 2.89, 7.13], [2.11, 3.04, 9.01], [-6.3, 5.88, 9.26], [0.0, 0.19, 11.54], [-0.0, 2.92, 11.46], [-6.31, 8.92, 13.49], [-6.31, 5.94, 13.49], [0.0, 0.0, 15.59], [0.0, 2.97, 15.59], [2.1, 2.97, 17.7], [-6.31, 5.94, 17.7], [0.0, 0.0, 19.8], [0.0, 2.97, 19.8], [2.1, 2.97, 21.9], [-6.31, 5.94, 21.9], [-0.01, 0.25, 23.86], [-0.0, 2.96, 23.93], [2.08, 3.12, 26.27], [-6.31, 5.94, 26.17], [-0.0, 0.3, 28.03], [0.02, 3.0, 28.16], [0.0, 6.12, 7.42], [0.0, 8.83, 7.13], [-2.1, 3.04, 9.01], [2.1, 5.88, 9.26], [0.0, 6.14, 11.54], [-0.0, 8.86, 11.46], [-2.1, 2.97, 13.49], [2.1, 5.94, 13.49], [0.0, 5.94, 15.59], [0.0, 8.92, 15.59], [-2.1, 2.97, 17.7], [2.1, 5.94, 17.7], [0.0, 5.94, 19.8], [0.0, 8.92, 19.8], [-2.1, 2.97, 21.9], [2.1, 5.94, 21.9], [-0.01, 6.19, 23.86], [0.0, 8.91, 23.94], [-2.12, 3.12, 26.32], [2.12, 5.96, 26.16], [-0.01, 6.23, 27.99], [-0.02, 8.92, 28.19], [-4.42, 7.4, 57.14], [-2.17, 5.8, 57.15], [-0.15, 6.6, 55.53], [-2.25, 8.09, 54.47], [-1.2, 5.11, 53.51], [-3.3, 6.6, 52.48], [-1.35, 7.34, 50.83], [-3.16, 8.84, 50.83], [-1.24, 5.05, 47.5], [-3.07, 6.54, 47.53], [-1.12, 7.28, 45.87], [-3.22, 8.77, 44.84], [-2.16, 5.8, 43.87], [-4.26, 7.28, 42.84], [-2.31, 8.02, 41.19], [0.08, 6.55, 41.19], [-2.2, 5.73, 37.87], [-4.03, 7.22, 37.89], [-2.08, 7.96, 36.23], [0.03, 6.48, 35.2], [-3.13, 6.48, 34.23], [-1.02, 4.99, 33.2], [-3.2, 8.77, 31.58], [-0.96, 7.17, 31.57], [-0.21, 4.43, 57.14], [-6.38, 8.77, 57.15], [-4.35, 9.57, 55.53], [1.95, 5.11, 54.47], [-5.41, 8.09, 53.51], [0.9, 3.63, 52.48], [2.86, 4.36, 50.83], [1.04, 5.87, 50.83], [-5.44, 8.02, 47.5], [1.13, 3.57, 47.53], [-5.32, 10.26, 45.87], [0.98, 5.8, 44.84], [-6.37, 8.77, 43.87], [-0.06, 4.31, 42.84], [1.9, 5.04, 41.19], [-4.12, 9.52, 41.19], [-6.41, 8.7, 37.87], [0.17, 4.25, 37.89], [2.12, 4.99, 36.23], [-4.18, 9.45, 35.2], [1.08, 3.51, 34.23], [-5.22, 7.97, 33.19], [0.99, 5.79, 31.52], [-5.15, 10.15, 31.57], [-2.32, 10.37, 57.14], [-0.07, 8.77, 57.15], [-2.25, 3.63, 55.53], [-4.35, 5.11, 54.47], [0.9, 8.09, 53.51], [-1.2, 9.57, 52.48], [-3.45, 4.36, 50.83], [-5.26, 5.87, 50.83], [0.86, 8.02, 47.5], [-0.97, 9.51, 47.53], [-3.22, 4.31, 45.87], [-5.32, 5.8, 44.84], [-0.06, 8.77, 43.87], [-2.16, 10.25, 42.84], [-4.41, 5.04, 41.19], [-2.02, 3.57, 41.19], [-0.1, 8.7, 37.87], [-1.93, 10.19, 37.89], [-4.18, 4.99, 36.23], [-2.08, 3.51, 35.2], [-1.03, 9.46, 34.23], [1.07, 7.97, 33.2], [-5.28, 5.77, 31.57], [-3.0, 4.2, 31.52], [1.89, 7.4, 57.14], [-4.27, 11.74, 57.15], [-6.45, 6.6, 55.53], [-0.15, 2.14, 54.47], [-3.3, 11.06, 53.51], [3.0, 6.6, 52.48], [0.76, 1.39, 50.83], [-1.06, 2.89, 50.83], [-3.34, 10.99, 47.5], [3.24, 6.54, 47.53], [-7.42, 7.28, 45.87], [-1.12, 2.82, 44.84], [-4.27, 11.74, 43.87], [2.04, 7.28, 42.84], [-0.21, 2.07, 41.19], [-6.23, 6.55, 41.19], [-4.3, 11.68, 37.87], [2.27, 7.22, 37.89], [0.02, 2.02, 36.23], [-6.28, 6.48, 35.2], [3.17, 6.48, 34.23], [-3.13, 10.94, 33.2], [-1.09, 2.78, 31.64], [-7.23, 7.17, 31.51]], "largest_force_eV_per_A": 0.037}, "notes_on_the_results": {"warnings": ["In r²SCAN's narrower gaps the two crystals' bands overlap, so charge that passes between them may make the offsets too small."]}, "run_times": ["structure search with the learned potential PET-MAD and D3 (162 atoms): 185 s on 16 vCPUs (AMD EPYC).", "r²SCAN+rVV10 potentials and edges of a bulk crystal in our DFT code, 2 runs (2 to 8 atoms): 3 to 6 s each on 16 vCPUs (AMD EPYC).", "HSE06 band edges of a bulk crystal in our DFT code, 2 runs (2 to 8 atoms): 5 to 15 s each on 16 vCPUs (AMD EPYC).", "r²SCAN+rVV10 relaxation of a slab in our DFT code, 3 runs (66 to 162 atoms): 52 to 2,812 s each on 16 vCPUs (AMD EPYC, Intel Xeon).", "r²SCAN+rVV10 single point of a slab in our DFT code, 3 runs (66 to 162 atoms): 40 to 774 s each on 16 vCPUs (AMD EPYC, Intel Xeon)."]}